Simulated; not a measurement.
{"series": "Selective deposition: each precursor on a layer of BuPO₃H₂ [butylphosphonic acid] on amorphous TiO₂ with 4.1 OH per nm²", "what_changes": "the precursor", "about": "These values are gathered from the members' own records, and the series may have further members that aren't given here. A pair of members is compared in the methods that have both. The methods disagree on it if two put it in opposite orders, each by more than any stated margin, and it's otherwise too close to tell if one is within that margin. Signs are counted likewise. A percentage is null where the mean size is within the margin. Agreement between methods doesn't show that they're right.", "quantities": [{"quantity": "the whole precursor's adsorption energy on the full layer, in eV", "methods_and_checks": ["Plane-wave PAW DFT on slabs in the DFT code. Learned potentials proposed the structures, r²SCAN+rVV10 converged them, and any other method is a single point on those. Energies have no zero-point terms. Each member has the fastest of its searched reactions, by transition-state theory at 250 °C and 10 Pa, so the sort can change along the series. A product can fall back until its by-product leaves, or until a further step uses it up, which is assumed to take a second. An H atom that splits off an arriving molecule on a metal is assumed not to return. The layer is one packing in a small periodic cell, on an ideal slab, and a missing molecule repeats in every cell. A real layer has a range of gaps, and boundaries and dirt, and can spread aside to make room. A co-reactant can also change it, as by hydrolysing a silane's remaining ligands. So these numbers don't say whether a real film grows. No barrier in a layer has been checked against a measurement. Forty cases on layers were searched again, from another seed and with twice the effort. In r²SCAN+rVV10, 76 bound states moved by 0.06 eV on average (5% of the binding), and three were lower by 0.2 to 0.9 eV. 126 reactions' tops moved by 0.15 eV (13% of their mean distance from the gas's level): 12 were lower by 0.2 to 1.3 eV, and 14 higher by 0.2 to 1.0. So the fastest rate at 250 °C moved over a hundredfold on 17 of 75 faces. Both searches share their potentials and their rules for sites, and can miss the same path. These are calculated steps on ideal slabs, and no forecast of whether or where a film grows, even where the methods agree. A rule that we built on such steps called 22 of 50 published cases of selective deposition rightly (44%), where always saying “no selectivity” gets 25."], "members": [{"member": "HfCl₄ [hafnium tetrachloride]", "r²SCAN+rVV10": -1.61, "rev-vdW-DF2": -1.29, "optB88-vdW": -1.57, "HSE06-D3(BJ)": -1.67, "ωB97M-V": -1.8}, {"member": "MoCl₅ [molybdenum pentachloride]", "r²SCAN+rVV10": -0.74, "rev-vdW-DF2": -0.69, "optB88-vdW": -0.96, "HSE06-D3(BJ)": -0.91}, {"member": "Ru(EtCp)₂ [bis(ethylcyclopentadienyl)ruthenium]", "r²SCAN+rVV10": -0.89, "rev-vdW-DF2": -0.81, "optB88-vdW": -1.19, "HSE06-D3(BJ)": -0.91}, {"member": "Ru(tmm)(CO)₃ [tricarbonyl(trimethylenemethane)ruthenium]", "r²SCAN+rVV10": -0.73, "rev-vdW-DF2": -0.65, "optB88-vdW": -0.95, "HSE06-D3(BJ)": -0.76, "ωB97M-V": -0.79}]}, {"quantity": "the energy of the fastest reaction's top on the full layer, from the reactants, in eV", "methods_and_checks": ["Plane-wave PAW DFT on slabs in the DFT code. Learned potentials proposed the structures, r²SCAN+rVV10 converged them, and any other method is a single point on those. Energies have no zero-point terms. Each member has the fastest of its searched reactions, by transition-state theory at 250 °C and 10 Pa, so the sort can change along the series. A product can fall back until its by-product leaves, or until a further step uses it up, which is assumed to take a second. An H atom that splits off an arriving molecule on a metal is assumed not to return. The layer is one packing in a small periodic cell, on an ideal slab, and a missing molecule repeats in every cell. A real layer has a range of gaps, and boundaries and dirt, and can spread aside to make room. A co-reactant can also change it, as by hydrolysing a silane's remaining ligands. So these numbers don't say whether a real film grows. No barrier in a layer has been checked against a measurement. Forty cases on layers were searched again, from another seed and with twice the effort. In r²SCAN+rVV10, 76 bound states moved by 0.06 eV on average (5% of the binding), and three were lower by 0.2 to 0.9 eV. 126 reactions' tops moved by 0.15 eV (13% of their mean distance from the gas's level): 12 were lower by 0.2 to 1.3 eV, and 14 higher by 0.2 to 1.0. So the fastest rate at 250 °C moved over a hundredfold on 17 of 75 faces. Both searches share their potentials and their rules for sites, and can miss the same path. These are calculated steps on ideal slabs, and no forecast of whether or where a film grows, even where the methods agree. A rule that we built on such steps called 22 of 50 published cases of selective deposition rightly (44%), where always saying “no selectivity” gets 25."], "members": [{"member": "HfCl₄ [hafnium tetrachloride]", "note": "[C₄H₁₀O₃P]H* + HfCl₄ → [C₄H₁₀O₃P]HfCl₃* + HCl, where the inhibitor's group is in square brackets.", "r²SCAN+rVV10": -0.74, "rev-vdW-DF2": -0.47, "optB88-vdW": -0.75, "HSE06-D3(BJ)": -0.77, "ωB97M-V": -0.9}, {"member": "MoCl₅ [molybdenum pentachloride]", "note": "[C₄H₉O₃P]H* + MoCl₅ → [C₄H₉O₃P]MoCl₄* + HCl, where the inhibitor's group is in square brackets. Its top is a constrained structure, and no saddle. Somewhere on its path other bonds changed too, or an inhibitor was pushed up. Its products apart lie higher still.", "r²SCAN+rVV10": -0.3, "rev-vdW-DF2": -0.22, "optB88-vdW": -0.44, "HSE06-D3(BJ)": -0.36}, {"member": "Ru(EtCp)₂ [bis(ethylcyclopentadienyl)ruthenium]", "note": "[C₄H₉O₃P]H* + Ru(EtCp)₂ → [C₄H₉O₃P]Ru(EtCp)* + EtCpH, where the inhibitor's group is in square brackets. Somewhere on its path other bonds changed too, or an inhibitor was pushed up.", "r²SCAN+rVV10": 1.88, "rev-vdW-DF2": 1.91, "optB88-vdW": 1.47, "HSE06-D3(BJ)": 2.02}, {"member": "Ru(tmm)(CO)₃ [tricarbonyl(trimethylenemethane)ruthenium]", "note": "[C₄H₁₁O₃P]* + Ru(tmm)(CO)₃ → [C₄H₁₁O₃P]Ru(tmm)(CO)₂* + CO, where the inhibitor's group is in square brackets.", "r²SCAN+rVV10": 1.05, "rev-vdW-DF2": 1.1, "optB88-vdW": 0.72, "HSE06-D3(BJ)": 1.05, "ωB97M-V": 0.85}]}, {"quantity": "the whole precursor's adsorption energy on the layer with one molecule missing, in eV", "methods_and_checks": ["Plane-wave PAW DFT on slabs in the DFT code. Learned potentials proposed the structures, r²SCAN+rVV10 converged them, and any other method is a single point on those. Energies have no zero-point terms. Each member has the fastest of its searched reactions, by transition-state theory at 250 °C and 10 Pa, so the sort can change along the series. A product can fall back until its by-product leaves, or until a further step uses it up, which is assumed to take a second. An H atom that splits off an arriving molecule on a metal is assumed not to return. The layer is one packing in a small periodic cell, on an ideal slab, and a missing molecule repeats in every cell. A real layer has a range of gaps, and boundaries and dirt, and can spread aside to make room. A co-reactant can also change it, as by hydrolysing a silane's remaining ligands. So these numbers don't say whether a real film grows. No barrier in a layer has been checked against a measurement. Forty cases on layers were searched again, from another seed and with twice the effort. In r²SCAN+rVV10, 76 bound states moved by 0.06 eV on average (5% of the binding), and three were lower by 0.2 to 0.9 eV. 126 reactions' tops moved by 0.15 eV (13% of their mean distance from the gas's level): 12 were lower by 0.2 to 1.3 eV, and 14 higher by 0.2 to 1.0. So the fastest rate at 250 °C moved over a hundredfold on 17 of 75 faces. Both searches share their potentials and their rules for sites, and can miss the same path. These are calculated steps on ideal slabs, and no forecast of whether or where a film grows, even where the methods agree. A rule that we built on such steps called 22 of 50 published cases of selective deposition rightly (44%), where always saying “no selectivity” gets 25."], "members": [{"member": "HfCl₄ [hafnium tetrachloride]", "note": "The full layer's own pose binds less well without the missing molecule.", "r²SCAN+rVV10": -1.36, "rev-vdW-DF2": -1.17, "optB88-vdW": -1.38, "HSE06-D3(BJ)": -1.44, "ωB97M-V": -1.46}, {"member": "MoCl₅ [molybdenum pentachloride]", "r²SCAN+rVV10": -1.22, "rev-vdW-DF2": -1.08, "optB88-vdW": -1.29, "HSE06-D3(BJ)": -1.31}, {"member": "Ru(EtCp)₂ [bis(ethylcyclopentadienyl)ruthenium]", "r²SCAN+rVV10": -0.81, "rev-vdW-DF2": -0.72, "optB88-vdW": -1.04, "HSE06-D3(BJ)": -0.83}, {"member": "Ru(tmm)(CO)₃ [tricarbonyl(trimethylenemethane)ruthenium]", "note": "The full layer's own pose binds less well without the missing molecule.", "r²SCAN+rVV10": -0.54, "rev-vdW-DF2": -0.47, "optB88-vdW": -0.7, "HSE06-D3(BJ)": -0.56}]}, {"quantity": "the energy of the fastest reaction's top on the layer with one molecule missing, from the reactants, in eV", "methods_and_checks": ["Plane-wave PAW DFT on slabs in the DFT code. Learned potentials proposed the structures, r²SCAN+rVV10 converged them, and any other method is a single point on those. Energies have no zero-point terms. Each member has the fastest of its searched reactions, by transition-state theory at 250 °C and 10 Pa, so the sort can change along the series. A product can fall back until its by-product leaves, or until a further step uses it up, which is assumed to take a second. An H atom that splits off an arriving molecule on a metal is assumed not to return. The layer is one packing in a small periodic cell, on an ideal slab, and a missing molecule repeats in every cell. A real layer has a range of gaps, and boundaries and dirt, and can spread aside to make room. A co-reactant can also change it, as by hydrolysing a silane's remaining ligands. So these numbers don't say whether a real film grows. No barrier in a layer has been checked against a measurement. Forty cases on layers were searched again, from another seed and with twice the effort. In r²SCAN+rVV10, 76 bound states moved by 0.06 eV on average (5% of the binding), and three were lower by 0.2 to 0.9 eV. 126 reactions' tops moved by 0.15 eV (13% of their mean distance from the gas's level): 12 were lower by 0.2 to 1.3 eV, and 14 higher by 0.2 to 1.0. So the fastest rate at 250 °C moved over a hundredfold on 17 of 75 faces. Both searches share their potentials and their rules for sites, and can miss the same path. These are calculated steps on ideal slabs, and no forecast of whether or where a film grows, even where the methods agree. A rule that we built on such steps called 22 of 50 published cases of selective deposition rightly (44%), where always saying “no selectivity” gets 25."], "members": [{"member": "HfCl₄ [hafnium tetrachloride]", "note": "[C₄H₁₀O₃P]H* + HfCl₄ → [C₄H₁₀O₃P]HfCl₃* + HCl, where the inhibitor's group is in square brackets. Somewhere on its path other bonds changed too, or an inhibitor was pushed up.", "r²SCAN+rVV10": -0.64, "rev-vdW-DF2": -0.53, "optB88-vdW": -0.71, "HSE06-D3(BJ)": -0.76, "ωB97M-V": -0.72}, {"member": "MoCl₅ [molybdenum pentachloride]", "note": "[C₄H₉O₃P]H* + MoCl₅ → [C₄H₉O₃P]MoCl₄* + HCl, where the inhibitor's group is in square brackets. Its top is a constrained structure, and no saddle. Somewhere on its path other bonds changed too, or an inhibitor was pushed up. Its products apart lie higher still.", "r²SCAN+rVV10": -0.6, "rev-vdW-DF2": -0.56, "optB88-vdW": -0.73, "HSE06-D3(BJ)": -0.68}, {"member": "Ru(EtCp)₂ [bis(ethylcyclopentadienyl)ruthenium]", "note": "[C₄H₉O₃P]H* + Ru(EtCp)₂ → [C₄H₉O₃P]Ru(EtCp)* + EtCpH, where the inhibitor's group is in square brackets. Its top is a constrained structure, and no saddle.", "r²SCAN+rVV10": 1.36, "rev-vdW-DF2": 1.39, "optB88-vdW": 1.0, "HSE06-D3(BJ)": 1.48}, {"member": "Ru(tmm)(CO)₃ [tricarbonyl(trimethylenemethane)ruthenium]", "note": "[C₄H₁₀O₃P]* + Ru(tmm)(CO)₃ → [C₄H₁₀O₃P]Ru(tmm)(CO)₂* + CO, where the inhibitor's group is in square brackets. Its top is a constrained structure, and no saddle. The path was still rising at its top, so the true one may be higher, unless that rise was only the springs' strain. The full layer has an easier path, which does worse without the missing molecule.", "r²SCAN+rVV10": 1.42, "rev-vdW-DF2": 1.47, "optB88-vdW": 1.1, "HSE06-D3(BJ)": 1.41}]}]}